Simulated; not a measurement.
{"series": "Adsorption of RuO4 on bixbyite In₂O₃(111)", "what_changes": "how the surface is ended", "about": "These values are gathered from the members' own records, and the series may have further members that aren't given here. A pair of members is compared in the methods that have both. The methods disagree on it if two put it in opposite orders, each by more than any stated margin, and it's otherwise too close to tell if one is within that margin. Signs are counted likewise. A percentage is null where the mean size is within the margin. Agreement between methods doesn't show that they're right.", "quantities": [{"quantity": "adsorption energy, in eV", "methods_and_checks": ["Plane-wave PAW DFT, with one adsorbate in a periodic slab's cell. A learned potential proposed the poses, r²SCAN+rVV10 relaxed the best, and the other functionals took its lowest structure, which they relaxed again on metals and left as it was elsewhere, so another form may be lower in them. Each value is for the lowest structure found in which the adsorbate stays whole, counted from the clean slab and the free adsorbate, and is negative for binding. A member that reacted in every start, or in effect in its lowest structure, is missing. Reactions weren't searched for and no barrier was calculated, so a member with no remark on a lower product may be only metastable too. Members can also differ in their cell, as each one's coverage shows, and unlike surfaces in their slab's thickness and in how fully they're ended."], "members": [{"member": "bare bixbyite In₂O₃(111)", "note": "0.6 per nm²; Ru bonded to the surface's O at 2.33 Å; its class is unchecked against measurements; its own record has a doubt", "r²SCAN+rVV10": -1.19, "rev-vdW-DF2": -0.82, "RPBE-D3": -0.67, "HSE06-D3": -1.03}, {"member": "fluorinated bixbyite In₂O₃(111), with 3.4 bridging F per nm²", "note": "0.6 per nm²; O bonded to the surface's In at 2.32 Å; its class is unchecked against measurements", "r²SCAN+rVV10": -1.03, "rev-vdW-DF2": -0.65, "RPBE-D3": -0.51, "HSE06-D3": -0.87, "ωB97M-V": -0.81}, {"member": "hydroxylated bixbyite In₂O₃(111), with 3.4 bridging OH per nm²", "note": "0.6 per nm²; Ru bonded to the surface's O at 2.36 Å; its class is unchecked against measurements", "r²SCAN+rVV10": -1.1, "rev-vdW-DF2": -0.74, "RPBE-D3": -0.63, "HSE06-D3": -0.94, "ωB97M-V": -0.83}], "agreement": {"margin": 0.05, "all methods": {"on_each_member's_sign": {"agree": 3, "disagree": 0}, "on_each_pair's_order": {"agree": 1, "disagree": 0, "too_close_to_tell": 2}}, "rev-vdW-DF2 against r²SCAN+rVV10": {"on_each_member's_sign": {"agree": 3, "disagree": 0}, "on_each_pair's_order": {"agree": 3, "disagree": 0}, "mean_difference": 0.37, "mean_absolute_difference_as_percent_of_the_mean_size": 33.4, "mean_absolute_difference_in_changes_between_members_as_percent_of_their_mean_size": 12.5}, "RPBE-D3 against r²SCAN+rVV10": {"on_each_member's_sign": {"agree": 3, "disagree": 0}, "on_each_pair's_order": {"agree": 2, "disagree": 0, "too_close_to_tell": 1}, "mean_difference": 0.503, "mean_absolute_difference_as_percent_of_the_mean_size": 45.5, "mean_absolute_difference_in_changes_between_members_as_percent_of_their_mean_size": 31.2}, "HSE06-D3 against r²SCAN+rVV10": {"on_each_member's_sign": {"agree": 3, "disagree": 0}, "on_each_pair's_order": {"agree": 3, "disagree": 0}, "mean_difference": 0.16, "mean_absolute_difference_as_percent_of_the_mean_size": 14.5, "mean_absolute_difference_in_changes_between_members_as_percent_of_their_mean_size": 0.0}, "ωB97M-V against r²SCAN+rVV10": {"on_each_member's_sign": {"agree": 2, "disagree": 0}, "on_each_pair's_order": {"agree": 0, "disagree": 0, "too_close_to_tell": 1}, "mean_difference": 0.245, "mean_absolute_difference_as_percent_of_the_mean_size": 23.0, "mean_absolute_difference_in_changes_between_members_as_percent_of_their_mean_size": 71.4}}}]}